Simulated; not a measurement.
{"property": "cleavage with guests", "host": "AlN", "host_structure": "wurtzite", "plane": "(1 0 -1 0)", "guest": "Zn on Al sites", "coverage": "1.62 per nm², which is 1 in 4 of the plane's own cells", "series": ["The cleavage of wurtzite AlN on (1 0 -1 0), with guests on Al sites, 1 in 4 cells", "The cleavage of wurtzite AlN on (1 0 -1 0), with Zn on Al sites"], "definition": "The guests lie in an ordered sheet at the cut. The work of separation is the energy to part the crystal at a cut, per unit area, and so is the sum of the two new faces' energies. The rigid one moves the two sides apart with no atom relaxed, and the traction is its slope with the opening. The relaxed work's change for each guest is the guest's energy on the new face less that in the crystal, which is the segregation energy in Rice and Wang's theory of embrittlement. A negative one weakens the crystal. The number of guests is fixed, as in a fast fracture, and every cell is neutral. The relaxed work takes them from their lowest form in the crystal to their lowest on a face, and the rigid one parts the crystal as it has relaxed around them. The rigid values are those of one cut. The cut one layer further along, or one that leaves the guests on the other half, can be weaker. Other defects of the same atoms in the crystal, such as an interstitial guest beside a vacancy, weren't searched, and may be lower. The z axis is the plane's normal, so a slab's upper face is (1 0 -1 0).", "method": "r²SCAN in VASP 6.6.1 (a patched build), on 64 sites that are 10.8 Å thick, in a cell of 7.96 × 7.96 Å at 77°, with about 12.5 Å of vacuum once they're apart. The learned potential PET-MAD ranked the plane's cuts, of which r²SCAN's lowest was taken, and searched the clean faces for a reconstruction in this cell. It then relaxed the guest from the faces' outermost Al sites, and from each sort of Al site in the crystal, in 87 relaxations. r²SCAN relaxed the lowest forms, and every value and structure here is DFT's. In the crystal the plane's lattice and the cell's lean were held, and its height relaxed on the coarser mesh, so the traction at no opening isn't quite zero. Moments were tried with the guest in the crystal and on a face. Proposed forms in which a layer peels off were left out, since in a metastable crystal they begin another phase. So were clean faces on which the search's heat or hard shakes had put an atom on another element's site, or sunk one metal below another, which takes diffusion. The slab's middle, with 16 of its atoms, was held as in the crystal. The rest was relaxed on 8 k-points, and the energy is on 25 k-points, with Gaussian smearing of 0.1 eV and, where its faces differ, a dipole correction. A relaxation had that only if the slab has a gap and its two vacuum levels differ by over 1 eV. The closed cell has the same points in the plane, and its cut was opened by lengthening its third vector, with fewer points along that as it opens. All values are from plane waves to 600 eV and the PAW datasets Al, N_GW_new and Zn_GW. Stresses were corrected for the basis's Pulay stress. Moments, parallel on each face, were tried on the atoms that lose bonds, in the rigid cut and in any low slab with a gap under 0.6 eV. A magnetic state is given if it's over 4 meV lower, so where moments are just setting in, a traction can be too high by a few per cent of the peak. PBEsol and r²SCAN+rVV10 repeated the key energies, and the traction at r²SCAN's peak, as single points on its structures, strained to their own lattices, but for r²SCAN+rVV10, which is on r²SCAN's. HSE06 repeated the relaxed work on the unstrained structures and 4 k-points, with r²SCAN's change to the finer mesh added. The other functionals had the starting moments of r²SCAN's magnetic states, and tried no others. Bader's charges are from critic2. Neighbours are listed out to 2.30 Å, or to 1.22 times the nearest one's distance if that is more, and gaps are those on the k-mesh. There is no spin–orbit coupling, zero-point motion or temperature.", "known_errors": "Values of this sort haven't been checked against measurements. In a few tests, a finer k-mesh, a thicker slab or single points in a second code, our DFT code, moved a guest's change in the relaxed work by about 0.01 eV, or under 1% of its cell's work. A harder search of 9 random cases moved none by over 0.01 eV. Those forms are included, but a face, or a guest on a site, may have a lower one too. The changes in the rigid work and the traction depend far more on the guest's form, and on how it lies to the cut: with N in AlN, two equally low forms give the first as 0.0 and −1.0 eV. ", "doubts": ["Some of these results are doubtful; see the notes after them."], "change_in_the_relaxed_work_eV_per_guest": {"r2SCAN": -1.57, "PBEsol": -1.45, "r2SCAN+rVV10": -1.59, "HSE06": -1.82}, "agreement_on_that_change": "The methods agree on the sign. They span 0.37 eV, or 23% of their mean size.", "change_in_the_relaxed_work_percent": {"r2SCAN": -8.4, "PBEsol": -8.0, "r2SCAN+rVV10": -7.9, "HSE06": -10.1}, "change_in_the_rigid_work_eV_per_guest": {"r2SCAN": -1.71, "PBEsol": -1.44, "r2SCAN+rVV10": -1.69}, "change_in_the_peak_traction_percent": {"r2SCAN": -5.6, "PBEsol": -4.9, "r2SCAN+rVV10": -5.4}, "agreement_on_the_traction's_change": "The methods agree on the sign. They span 0.7 percentage points, or 13% of their mean size.", "relaxed_work_of_separation_J_per_m2": {"with_guests": {"r2SCAN": 4.44, "PBEsol": 4.32, "r2SCAN+rVV10": 4.83, "HSE06": 4.2}, "clean": {"r2SCAN": 4.84, "PBEsol": 4.69, "r2SCAN+rVV10": 5.24, "HSE06": 4.67}}, "peak_traction_GPa": {"with_guests": {"r2SCAN": 42.0, "PBEsol": 40.0, "r2SCAN+rVV10": 42.9}, "clean": {"r2SCAN": 44.5, "PBEsol": 42.1, "r2SCAN+rVV10": 45.3}}, "cut": {"bonds_broken_in_the_cell": "8 Al–N of 1.89 Å", "outermost_atoms": "4 Al + 4 N on both faces", "gap_between_its_atomic_planes_ang": 1.79}, "perfect_crystal_r2SCAN": {"space_group": "P6_3mc (186)", "conventional_cell_to_which_the_indices_refer": {"a_ang": 3.105, "c_ang": 4.975, "gamma": 120.0}, "gap_eV": 4.93, "atoms": [{"element": "Al", "neighbours_ang": "3 N at 1.887, 1 N at 1.899", "bader_charge_e": 2.41}, {"element": "N", "neighbours_ang": "3 Al at 1.887, 1 Al at 1.899", "bader_charge_e": -2.41}]}, "guest_in_the_crystal_r2SCAN": {"distance_from_the_cut's_middle_ang": 0.9, "neighbours_ang": "3 N at 1.979, 1 N at 2.110", "bader_charge_e": 1.1, "moment_muB": 0.08, "expansion_along_the_normal_ang": 0.04, "gap_eV": 0.26, "starts_on_the_coarser_mesh": [{"start": "one of the search's", "energy_eV": 0.11, "distance_from_the_cut's_middle_ang": 0.9, "neighbours_ang": "3 N at 1.995, 1 N at 2.035"}, {"start": "a trial of moments on every atom", "ended": "as the one given"}, {"start": "a shake of the best", "energy_eV": 0.0}], "structure": {"cell_ang": [[6.21, -4.975, 0.0], [6.21, 4.975, 0.0], [0.0, 0.0, 10.798]], "atoms_ang": ["Al 0.000 0.013 0.942", "N 0.000 -1.890 0.901", "Al 1.556 -2.474 1.804", "N 1.554 -4.371 1.804", "Al 1.555 0.013 3.606", "N 1.549 -1.886 3.596", "Al 3.097 -2.475 4.499", "N 3.102 -4.373 4.499", "Al 3.110 0.011 6.291", "N 3.095 -1.885 6.283", "Al 4.648 -2.474 7.184", "N 4.653 -4.377 7.191", "Al 4.658 0.007 8.992", "N 4.563 -1.874 8.938", "N 6.210 -4.514 9.901", "Al 3.107 0.011 0.902", "N 3.103 -1.888 0.901", "Al 4.651 -2.476 1.817", "N 4.651 -4.377 1.809", "Al 4.658 0.009 3.599", "N 4.648 -1.888 3.612", "Al 6.210 -2.472 4.498", "N 6.210 -4.374 4.500", "Al 6.210 0.012 6.296", "N 6.210 -1.888 6.294", "Al 7.771 -2.474 7.184", "N 7.766 -4.377 7.191", "Al 7.762 0.007 8.992", "N 7.856 -1.874 8.938", "Al 9.322 -2.473 9.901", "N 9.321 -4.372 9.904", "Al 6.210 0.005 0.908", "N 6.210 -1.878 1.009", "Al 7.769 -2.476 1.817", "N 7.768 -4.377 1.809", "Al 7.762 0.009 3.599", "N 7.772 -1.888 3.612", "Al 9.322 -2.475 4.499", "N 9.318 -4.373 4.499", "Al 9.309 0.011 6.291", "N 9.325 -1.885 6.283", "Al 10.868 -2.471 7.193", "N 10.868 -4.369 7.197", "Al 10.831 0.013 8.976", "N 10.880 -1.888 8.997", "Al 12.419 -2.478 9.902", "N 12.419 -4.385 9.903", "Al 9.312 0.011 0.902", "N 9.316 -1.888 0.901", "Al 10.864 -2.474 1.804", "N 10.865 -4.371 1.804", "Al 10.864 0.013 3.606", "N 10.871 -1.886 3.596", "Al 12.419 -2.476 4.498", "N 12.419 -4.376 4.499", "Al 12.419 0.013 6.295", "N 12.419 -1.885 6.293", "Al 13.971 -2.471 7.193", "N 13.970 -4.369 7.197", "Al 14.008 0.013 8.976", "N 13.959 -1.888 8.997", "Al 15.517 -2.473 9.901", "N 15.518 -4.372 9.904", "Zn 6.210 -2.404 9.899"]}}, "guest_on_a_face_r2SCAN": {"face": "upper", "height_over_the_host's_outermost_atom_ang": -0.11, "neighbours_ang": "3 N at 1.927", "bader_charge_e": 1.08, "moment_muB": 0.03, "slab_gap_eV": 1.13, "ionisation_energy_of_the_highest_filled_level_which_may_be_a_surface_state_eV": {"upper_face": 5.61, "lower_face": 5.97}, "moment_muB_per_cell": 1.0, "starts_on_the_coarser_mesh": [{"start": "one of the search's", "energy_eV": 0.5, "face": "upper", "height_over_the_host's_outermost_atom_ang": -0.08, "neighbours_ang": "1 N at 1.893, 2 N at 1.938"}, {"start": "one of the search's", "energy_eV": 0.67, "face": "upper", "height_over_the_host's_outermost_atom_ang": -0.1, "neighbours_ang": "1 N at 1.869, 2 N at 1.904"}, {"start": "a trial of moments", "ended": "as the one given"}, {"start": "a trial of moments", "energy_eV": 0.27, "face": "upper", "height_over_the_host's_outermost_atom_ang": -0.11, "neighbours_ang": "3 N at 1.901", "moment_muB": 0.05}, {"start": "a shake of the best", "energy_eV": 0.0}], "structure": {"cell_ang": [[6.21, -4.975, 0.0], [6.21, 4.975, 0.0], [0.0, 0.0, 21.5]], "atoms_ang": ["Al -0.001 0.867 6.568", "N -0.001 -2.382 6.311", "Al 1.552 -1.790 7.028", "N 1.552 -4.873 7.106", "Al 1.552 -0.029 9.018", "N 1.551 -1.899 8.985", "Al 3.104 -2.476 9.835", "N 3.104 -4.375 9.835", "Al 3.104 0.011 11.628", "N 3.104 -1.887 11.628", "Al 4.660 -2.476 12.505", "N 4.663 -4.379 12.518", "Al 4.648 0.010 14.389", "N 4.570 -1.847 14.282", "N 6.209 -4.404 15.072", "Al 3.104 0.866 6.570", "N 3.104 -2.381 6.311", "Al 4.657 -1.790 7.029", "N 4.657 -4.873 7.105", "Al 4.657 -0.030 9.020", "N 4.657 -1.900 8.985", "Al 6.209 -2.476 9.835", "N 6.209 -4.375 9.835", "Al 6.209 0.011 11.628", "N 6.209 -1.887 11.628", "Al 7.758 -2.476 12.505", "N 7.755 -4.379 12.518", "Al 7.770 0.010 14.389", "N 7.849 -1.847 14.282", "Al 9.322 -2.621 14.961", "N 9.318 -4.368 15.184", "Al 6.209 0.866 6.571", "N 6.209 -2.381 6.310", "Al 7.762 -1.790 7.029", "N 7.761 -4.873 7.105", "Al 7.761 -0.030 9.020", "N 7.762 -1.900 8.985", "Al 9.314 -2.476 9.835", "N 9.314 -4.375 9.835", "Al 9.314 0.011 11.628", "N 9.314 -1.887 11.628", "Al 10.863 -2.496 12.475", "N 10.863 -4.376 12.504", "Al 10.802 0.003 14.351", "N 10.877 -1.882 14.326", "Al 12.419 -2.653 14.927", "N 12.419 -4.392 15.146", "Al 9.314 0.866 6.570", "N 9.314 -2.381 6.311", "Al 10.867 -1.790 7.028", "N 10.866 -4.873 7.106", "Al 10.866 -0.029 9.018", "N 10.867 -1.899 8.985", "Al 12.419 -2.476 9.835", "N 12.419 -4.375 9.835", "Al 12.419 0.011 11.628", "N 12.419 -1.887 11.628", "Al 13.975 -2.496 12.475", "N 13.975 -4.376 12.504", "Al 14.036 0.003 14.351", "N 13.961 -1.882 14.326", "Al 15.515 -2.621 14.961", "N 15.520 -4.368 15.184", "Zn 6.209 -2.479 15.076"]}}, "clean_slab_r2SCAN": {"slab_gap_eV": 3.51, "ionisation_energy_of_the_highest_filled_level_which_may_be_a_surface_state_eV": 5.92, "largest_move_from_the_crystal's_sites_ang": 0.91}, "rigid_opening_with_guests_r2SCAN": {"columns": ["opening_ang", "energy_J_per_m2", "traction_GPa", "gap_eV", "largest_moment_muB"], "rows": ["0 | 0.0 | -0.01 | 0.26 | 0.35", "0.25 | 0.55 | 36.2 | 0.43 | 0.39", "0.45 | 1.352 | 42.0 | 0.5 | 0.4", "0.65 | 2.177 | 39.7 | 0.44 | 0.42", "0.9 | 3.083 | 32.5 | 0.36 | 0.43", "1.4 | 4.32 | 17.8 | 0.39 | 0.49", "2.2 | 5.168 | 5.67 | 0.5 | 0.53", "apart | 5.561 | – | 0.54 | 0.54"]}, "rigid_opening_clean_r2SCAN": {"columns": ["opening_ang", "energy_J_per_m2", "traction_GPa", "gap_eV"], "rows": ["0 | 0.0 | 0.0 | 4.93", "0.25 | 0.578 | 38.1 | 4.64", "0.45 | 1.426 | 44.5 | 4.35", "0.65 | 2.302 | 42.3 | 4.01", "0.9 | 3.273 | 35.0 | 3.47", "1.4 | 4.626 | 19.7 | 2.49", "2.2 | 5.569 | 6.28 | 1.83", "apart | 6.005 | – | 1.73"]}, "notes_on_the_results": {"doubts": ["The clean slab's relaxation reaches its held middle, whose bonds changed by up to 1.4% and whose forces reach 0.5 eV/Å. So a thicker slab may give a lower work."]}, "run_times": ["r²SCAN relaxation of the crystal, in VASP (4 atoms): 196 s on 16 vCPUs (AMD EPYC).", "a search of cuts and their faces on the learned potential PET-MAD (16 atoms): 125 s on 16 vCPUs (AMD EPYC).", "r²SCAN relaxation of a slab, in VASP, 2 runs (16 atoms): 266 to 466 s each on 16 vCPUs (AMD EPYC).", "r²SCAN relaxation of a slab, from a shake, in VASP (16 atoms): 495 s on 16 vCPUs (AMD EPYC).", "a search of faces in a wider cell on the learned potential PET-MAD (64 atoms): 728 s on 16 vCPUs (AMD EPYC).", "r²SCAN relaxation of a slab, in VASP, 5 runs (64 atoms): 514 to 2,978 s each on 32 vCPUs (AMD EPYC).", "r²SCAN relaxation of a slab, from a shake, in VASP, 2 runs (64 atoms): 3,745 to 4,768 s each on 32 vCPUs (AMD EPYC, Intel Xeon).", "a search of a guest's sites on the learned potential PET-MAD (64 atoms): 351 s on 16 vCPUs (Intel Xeon).", "r²SCAN single point of the closed cell, in VASP, 5 runs (64 atoms): 88 to 1,528 s each on 32 vCPUs (AMD EPYC, Intel Xeon).", "r²SCAN single point of a slab, in VASP, 6 runs (64 atoms): 296 to 2,912 s each on 32 vCPUs (AMD EPYC, Intel Xeon).", "r²SCAN single point of a partly opened cut, in VASP, 12 runs (64 atoms): 334 to 4,459 s each on 32 vCPUs (AMD EPYC, Intel Xeon).", "PBEsol relaxation of the crystal, in VASP (4 atoms): 38 s on 16 vCPUs (AMD EPYC).", "PBEsol single point of the closed cell, in VASP, 2 runs (64 atoms): 258 to 880 s each on 32 vCPUs (AMD EPYC).", "PBEsol single point of a slab, in VASP, 4 runs (64 atoms): 474 to 1,377 s each on 32 vCPUs (AMD EPYC).", "PBEsol single point of a partly opened cut, in VASP, 2 runs (64 atoms): 343 to 764 s each on 32 vCPUs (Intel Xeon).", "r²SCAN+rVV10 single point of the closed cell, in VASP, 2 runs (64 atoms): 637 to 1,082 s each on 32 vCPUs (AMD EPYC).", "r²SCAN+rVV10 single point of a slab, in VASP, 4 runs (64 atoms): 865 to 1,813 s each on 32 vCPUs (AMD EPYC, Intel Xeon).", "r²SCAN+rVV10 single point of a partly opened cut, in VASP, 2 runs (64 atoms): 528 to 2,121 s each on 32 vCPUs (AMD EPYC, Intel Xeon).", "HSE06 single point of the closed cell, in VASP, 2 runs (64 atoms): 988 to 2,951 s each on 32 vCPUs (AMD EPYC, Intel Xeon).", "HSE06 single point of a slab, in VASP, 2 runs (64 atoms): 2,573 to 5,685 s each on 32 vCPUs (AMD EPYC, Intel Xeon).", "r²SCAN relaxation of the crystal with its guest, in VASP, 2 runs (64 atoms): 1,940 to 3,102 s each on 32 vCPUs (AMD EPYC).", "r²SCAN relaxation of the crystal with its guest, from a shake, in VASP (64 atoms): 4,457 s on 32 vCPUs (AMD EPYC)."]}